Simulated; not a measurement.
{"material": "P4/nmm PrOCl(001) on P-6m2 InSe(0001)", "family": "junctions of semiconductors and insulators", "design": {"substrate": "InSe P-6m2", "film": "PrOCl", "fit": 1}, "method": "One abrupt interface between two stoichiometric slabs in vacuum, at 0 K, with the film strained to the substrate. Indices are on the axes of each space group's standard setting. Each crystal was relaxed beforehand in r²SCAN+rVV10 in VASP. The learned potential PET-MAD ranked its faces and endings, and with D3 chose the arrangement, and but for magnetic metals and some other magnets set the film's thinning and inner displacements and each slab's far face, which DFT holds as they are. r²SCAN+rVV10 in our DFT code (PAW, 480 eV, dipole correction) relaxed up to 6 Å on each side of the interface, and the same atoms of each slab alone, for up to three pairs of endings. The values are those of the pair with the highest work of separation less the cost of its two cuts, which is the potential's less what the bare slabs gain in DFT. Band edges are those of the unstrained bulk crystals in HSE06, plus any spin–orbit shift from r²SCAN in VASP, lined up by the atoms' potentials in each slab's middle, and followed to the interface along any field there.", "check_against_measurements": {"summary": "The valence offsets were compared with published measurements on 103 pairs, whatever face was measured, and the conduction offsets on 40, many of them derived from measured gaps. They were 0.91 and 0.93 eV off (root mean square). Half of the valence offsets were within 0.38 eV, but 19 missed by over 1 eV, and the worst by 3.9 eV. Sorted afterwards, those with a face that is said to be made neutral by a partly filled plane, or with a warning of a field, did no better than predicting no change, and those with a gap of over 6 eV were about 1.2 eV off. The work and the dipole are unchecked. About a fifth of the library was added after this comparison: most of its magnets, ordered alloys and semimetals, every crystal of over 24 atoms, and those with Pr, Nd or a noble gas.", "properties": {"valence offset": {"bar": "missed, with a mean error in a change of 0.92 eV, against a bar of 0.35 and 1.76 for predicting no change", "least_change_taken_as_resolved": "0.95 eV"}, "conduction offset": {"bar": "missed, with a mean error in a change of 0.70 eV, against a bar of 0.35 and 1.42 for predicting no change", "least_change_taken_as_resolved": "0.95 eV"}}}, "warnings": ["The 4f electrons of Pr are held in the core, as for a trivalent atom, by pslibrary's PAW files with an added f projector that was set by agreement with VASP.", "In real PrOCl, 4f levels can lie inside this gap, which may then be narrower by over 1 eV, with a higher valence edge, and neither code has them.", "Nothing tests how far the two crystals would react in time, or whether this interface could be grown. Other faces, endings or oxygen contents can give very different values."], "substrate": {"formula": "InSe", "space_group": "P-6m2", "lattice_lengths_A": [4.026, 4.026, 16.891], "face": "(0001)", "cells_in_the_ending": 1, "outer_planes_before_relaxing": "Se, In at 1.3 Å", "on_the_relaxed_bare_face": "each element's outermost atom lies at a depth of 0.0 Å for Se and 1.3 Å for In", "hse06_gap_eV": 1.1, "r2scan_rvv10_gap_without_spin_orbit_coupling_eV": 0.79, "spin_orbit_coupling_included": true, "bare_ionisation_energy_eV": 5.66, "bare_electron_affinity_eV": 4.56}, "film": {"formula": "PrOCl", "space_group": "P4/nmm", "lattice_lengths_A": [4.068, 4.068, 6.804], "face": "(001)", "cells_in_the_ending": 1, "outer_planes_before_relaxing": "Cl, Pr at 1.3 Å, O₂ at 2.5 Å", "on_the_relaxed_bare_face": "each element's outermost atom lies at a depth of 0.0 Å for Cl, 1.4 Å for Pr and 2.6 Å for O", "note": "The lattice lengths are the unstrained crystal's, and the bare levels the strained film's.", "hse06_gap_eV": 5.89, "r2scan_rvv10_gap_without_spin_orbit_coupling_eV": 4.99, "spin_orbit_coupling_included": true, "bare_ionisation_energy_eV": 8.01, "bare_electron_affinity_eV": 2.12}, "fit": "5 cells of PrOCl(001) on 6 of InSe(0001), with [100] along [11-20], in 84.2 Å² and 186 atoms; the film is strained by +2.9% and −1.0% in the plane and −0.8% along its normal", "values": {"valence_offset_eV": -2.28, "conduction_offset_eV": 2.51, "work_of_separation_J_per_m2": 0.19, "shortest_distance_across_A": 3.45, "interface_dipole_eV": 0.07, "alignment": "straddling (type I), with the lower conduction edge in InSe and the higher valence edge in InSe"}, "standard_errors": {}, "definitions": {"valence_offset_eV": "The film's valence edge less the substrate's.", "conduction_offset_eV": "The film's conduction edge less the substrate's.", "work_of_separation_J_per_m2": "The energy to part the interface into two relaxed slabs, with the film still strained.", "shortest_distance_across_A": "The shortest distance between an atom of the substrate and one of the film.", "interface_dipole_eV": "How far joining raises the film's levels against the substrate's, from where a common vacuum level puts them."}, "search": ["the learned potential PET-MAD, with D3's dispersion, relaxed 32 placings, and has a work of separation of 0.21 J/m² for this one", "InSe ends, before relaxing and in one cell of its face, in Se, In at 1.3 Å", "PrOCl ends, before relaxing and in one cell of its face, in Cl, Pr at 1.3 Å, O₂ at 2.5 Å", "the potential has no spin, and was given La in place of Pr"], "other_endings": [], "bonding": "shortest distance across 3.45 Å (Cl–Se, the film's atom first); contacts within 1.17 times their covalent radii and 0.7 Å of both atoms' shortest: none", "structure": {"cell_A": [[4.026, 0.0, 0.0], [0.0, 20.92, 0.0], [0.0, 0.0, 67.2]], "symbols": "Se In In Se Se In In Se Se In In Se Se In In Se Se In In Se Se In In Se Se In In Se Se In In Se Se In In Se Se In In Se Se In In Se Se In In Se Se In In Se Se In In Se Se In In Se Se In In Se Se In In Se Se In In Se Se In In Se Se In In Se Se In In Se Se In In Se Se In In Se Se In In Se Cl Pr O O Pr Cl Cl Pr O O Pr Cl Cl Pr O O Pr Cl Cl Pr O O Pr Cl Cl Pr O O Pr Cl Cl Pr O O Pr Cl Cl Pr O O Pr Cl Cl Pr O O Pr Cl Cl Pr O O Pr Cl Cl Pr O O Pr Cl Cl Pr O O Pr Cl Cl Pr O O Pr Cl Cl Pr O O Pr Cl Cl Pr O O Pr Cl Cl Pr O O Pr Cl", "substrate_atoms": 96, "positions_from_the_learned_potential_A": [[0.0, 0.01, 7.29], [0.0, 2.33, 8.56], [0.0, 2.32, 11.35], [0.0, 0.0, 12.61], [2.01, 1.16, 15.74], [0.0, 0.0, 17.0], [0.0, 0.0, 19.79], [2.01, 1.16, 21.06], [0.0, 0.0, 24.18], [0.0, 2.32, 25.45], [0.0, 2.32, 28.24], [0.0, 0.0, 29.5], [2.01, 1.16, 32.63], [4.02, 0.0, 33.91], [4.01, 20.89, 36.72], [1.98, 1.14, 38.01], [2.02, 3.49, 7.29], [2.02, 5.82, 8.56], [2.01, 5.81, 11.35], [2.01, 3.49, 12.61], [0.0, 4.65, 15.74], [2.01, 3.49, 17.0], [2.01, 3.49, 19.79], [0.0, 4.65, 21.06], [2.01, 3.49, 24.18], [2.01, 5.81, 25.45], [2.01, 5.81, 28.24], [2.01, 3.49, 29.5], [0.0, 4.65, 32.63], [2.02, 3.49, 33.91], [2.03, 3.48, 36.74], [0.02, 4.67, 38.0], [0.0, 6.98, 7.29], [0.0, 9.3, 8.56], [0.0, 9.3, 11.35], [0.0, 6.97, 12.61], [2.01, 8.14, 15.74], [0.0, 6.97, 17.0], [0.0, 6.97, 19.79], [2.01, 8.14, 21.06], [0.0, 6.97, 24.18], [0.0, 9.3, 25.45], [0.0, 9.3, 28.24], [0.0, 6.97, 29.5], [2.01, 8.14, 32.63], [4.02, 6.98, 33.9], [4.0, 6.99, 36.71], [1.98, 8.18, 37.96], [2.02, 10.47, 7.29], [2.02, 12.79, 8.56], [2.01, 12.78, 11.35], [2.01, 10.46, 12.61], [0.0, 11.62, 15.74], [2.01, 10.46, 17.0], [2.01, 10.46, 19.79], [0.0, 11.62, 21.06], [2.01, 10.46, 24.18], [2.01, 12.78, 25.45], [2.01, 12.78, 28.24], [2.01, 10.46, 29.5], [0.0, 11.62, 32.63], [2.02, 10.46, 33.88], [2.04, 10.48, 36.66], [0.04, 11.64, 37.92], [0.0, 13.95, 7.29], [0.0, 16.28, 8.56], [0.0, 16.27, 11.35], [0.0, 13.95, 12.61], [2.01, 15.11, 15.74], [0.0, 13.95, 17.0], [0.0, 13.95, 19.79], [2.01, 15.11, 21.06], [0.0, 13.95, 24.18], [0.0, 16.27, 25.45], [0.0, 16.27, 28.24], [0.0, 13.95, 29.5], [2.01, 15.11, 32.63], [4.02, 13.95, 33.87], [4.0, 13.94, 36.64], [1.97, 15.07, 37.92], [2.02, 17.44, 7.29], [2.02, 19.76, 8.56], [2.01, 19.76, 11.35], [2.01, 17.43, 12.61], [0.0, 18.6, 15.74], [2.01, 17.43, 17.0], [2.01, 17.43, 19.79], [0.0, 18.6, 21.06], [2.01, 17.43, 24.18], [2.01, 19.76, 25.45], [2.01, 19.76, 28.24], [2.01, 17.43, 29.5], [0.0, 18.6, 32.63], [2.01, 17.43, 33.89], [2.04, 17.4, 36.67], [0.03, 18.54, 37.96], [1.06, 0.82, 59.91], [3.08, 19.65, 58.5], [3.08, 0.82, 57.3], [1.07, 19.65, 57.28], [1.06, 0.82, 56.08], [3.08, 19.65, 54.72], [1.06, 0.82, 52.98], [3.08, 19.65, 51.66], [3.08, 0.82, 50.49], [1.06, 19.65, 50.47], [1.06, 0.82, 49.29], [3.08, 19.65, 47.97], [1.06, 0.82, 46.24], [3.08, 19.66, 44.86], [3.08, 0.83, 43.67], [1.06, 19.66, 43.65], [1.06, 0.83, 42.43], [3.03, 19.69, 41.08], [1.06, 17.56, 59.91], [3.08, 15.46, 58.5], [3.08, 17.56, 57.3], [1.07, 15.47, 57.28], [1.06, 17.56, 56.08], [3.08, 15.47, 54.72], [1.06, 17.56, 52.98], [3.08, 15.47, 51.66], [3.08, 17.56, 50.49], [1.06, 15.47, 50.47], [1.06, 17.56, 49.29], [3.08, 15.47, 47.97], [1.06, 17.56, 46.24], [3.08, 15.47, 44.86], [3.08, 17.57, 43.67], [1.08, 15.47, 43.66], [1.06, 17.57, 42.45], [3.15, 15.49, 41.1], [1.06, 13.37, 59.91], [3.08, 11.28, 58.5], [3.08, 13.37, 57.3], [1.07, 11.28, 57.28], [1.06, 13.38, 56.08], [3.08, 11.28, 54.72], [1.06, 13.37, 52.98], [3.08, 11.28, 51.66], [3.08, 13.37, 50.49], [1.06, 11.28, 50.47], [1.06, 13.37, 49.29], [3.08, 11.28, 47.97], [1.06, 13.37, 46.24], [3.07, 11.28, 44.86], [3.08, 13.37, 43.66], [1.06, 11.28, 43.66], [1.07, 13.37, 42.45], [3.0, 11.25, 41.11], [1.06, 9.19, 59.91], [3.08, 7.1, 58.5], [3.08, 9.19, 57.3], [1.07, 7.1, 57.28], [1.06, 9.19, 56.08], [3.08, 7.1, 54.72], [1.06, 9.19, 52.98], [3.08, 7.1, 51.66], [3.08, 9.19, 50.49], [1.06, 7.1, 50.47], [1.06, 9.19, 49.29], [3.08, 7.1, 47.97], [1.06, 9.19, 46.24], [3.08, 7.09, 44.86], [3.08, 9.18, 43.67], [1.07, 7.09, 43.66], [1.06, 9.17, 42.45], [3.13, 7.06, 41.08], [1.06, 5.01, 59.91], [3.08, 2.91, 58.5], [3.08, 5.01, 57.3], [1.07, 2.91, 57.28], [1.06, 5.01, 56.08], [3.08, 2.91, 54.72], [1.06, 5.01, 52.98], [3.08, 2.91, 51.66], [3.08, 5.01, 50.49], [1.06, 2.91, 50.47], [1.06, 5.01, 49.29], [3.08, 2.91, 47.97], [1.06, 5.01, 46.24], [3.08, 2.91, 44.86], [3.08, 5.0, 43.67], [1.07, 2.91, 43.65], [1.06, 5.0, 42.43], [3.07, 2.91, 41.07]], "relaxed_positions_A": [[0.0, 0.01, 7.29], [0.0, 2.33, 8.56], [0.0, 2.32, 11.35], [0.0, 0.0, 12.61], [2.01, 1.16, 15.74], [0.0, 0.0, 17.0], [0.0, 0.0, 19.79], [2.01, 1.16, 21.06], [0.0, 0.0, 24.18], [0.0, 2.32, 25.45], [0.0, 2.32, 28.24], [0.0, 0.0, 29.5], [2.01, 1.16, 32.63], [4.02, -0.0, 33.9], [4.01, 20.9, 36.7], [1.99, 1.14, 37.97], [2.02, 3.49, 7.29], [2.02, 5.82, 8.56], [2.01, 5.81, 11.35], [2.01, 3.49, 12.61], [0.0, 4.65, 15.74], [2.01, 3.49, 17.0], [2.01, 3.49, 19.79], [0.0, 4.65, 21.06], [2.01, 3.49, 24.18], [2.01, 5.81, 25.45], [2.01, 5.81, 28.24], [2.01, 3.49, 29.5], [0.0, 4.65, 32.63], [2.02, 3.49, 33.91], [2.03, 3.48, 36.71], [0.02, 4.67, 37.97], [0.0, 6.98, 7.29], [0.0, 9.3, 8.56], [0.0, 9.3, 11.35], [0.0, 6.97, 12.61], [2.01, 8.14, 15.74], [0.0, 6.97, 17.0], [0.0, 6.97, 19.79], [2.01, 8.14, 21.06], [0.0, 6.97, 24.18], [0.0, 9.3, 25.45], [0.0, 9.3, 28.24], [0.0, 6.97, 29.5], [2.01, 8.14, 32.63], [4.02, 6.98, 33.9], [4.0, 6.99, 36.69], [1.99, 8.18, 37.94], [2.02, 10.47, 7.29], [2.02, 12.79, 8.56], [2.01, 12.78, 11.35], [2.01, 10.46, 12.61], [0.0, 11.62, 15.74], [2.01, 10.46, 17.0], [2.01, 10.46, 19.79], [0.0, 11.62, 21.06], [2.01, 10.46, 24.18], [2.01, 12.78, 25.45], [2.01, 12.78, 28.24], [2.01, 10.46, 29.5], [0.0, 11.62, 32.63], [2.02, 10.46, 33.88], [2.04, 10.48, 36.65], [0.04, 11.64, 37.9], [0.0, 13.95, 7.29], [0.0, 16.28, 8.56], [0.0, 16.27, 11.35], [0.0, 13.95, 12.61], [2.01, 15.11, 15.74], [0.0, 13.95, 17.0], [0.0, 13.95, 19.79], [2.01, 15.11, 21.06], [0.0, 13.95, 24.18], [0.0, 16.27, 25.45], [0.0, 16.27, 28.24], [0.0, 13.95, 29.5], [2.01, 15.11, 32.63], [4.02, 13.95, 33.87], [4.0, 13.95, 36.63], [1.97, 15.08, 37.9], [2.02, 17.44, 7.29], [2.02, 19.76, 8.56], [2.01, 19.76, 11.35], [2.01, 17.43, 12.61], [0.0, 18.6, 15.74], [2.01, 17.43, 17.0], [2.01, 17.43, 19.79], [0.0, 18.6, 21.06], [2.01, 17.43, 24.18], [2.01, 19.76, 25.45], [2.01, 19.76, 28.24], [2.01, 17.43, 29.5], [0.0, 18.6, 32.63], [2.02, 17.43, 33.88], [2.03, 17.41, 36.65], [0.03, 18.55, 37.93], [1.06, 0.82, 59.87], [3.08, 19.65, 58.46], [3.08, 0.82, 57.25], [1.07, 19.65, 57.24], [1.07, 0.82, 56.04], [3.08, 19.65, 54.68], [1.06, 0.82, 52.94], [3.08, 19.65, 51.62], [3.08, 0.82, 50.44], [1.06, 19.65, 50.43], [1.07, 0.82, 49.25], [3.08, 19.65, 47.93], [1.06, 0.82, 46.19], [3.07, 19.66, 44.87], [3.07, 0.83, 43.7], [1.06, 19.65, 43.67], [1.06, 0.83, 42.49], [3.02, 19.69, 41.12], [1.06, 17.56, 59.87], [3.08, 15.46, 58.46], [3.08, 17.56, 57.25], [1.07, 15.47, 57.24], [1.07, 17.56, 56.04], [3.08, 15.47, 54.68], [1.06, 17.56, 52.94], [3.08, 15.47, 51.62], [3.08, 17.56, 50.44], [1.06, 15.47, 50.43], [1.07, 17.56, 49.25], [3.08, 15.47, 47.93], [1.06, 17.56, 46.19], [3.09, 15.47, 44.87], [3.08, 17.57, 43.7], [1.08, 15.47, 43.68], [1.07, 17.57, 42.5], [3.18, 15.49, 41.14], [1.06, 13.37, 59.87], [3.08, 11.28, 58.46], [3.08, 13.37, 57.25], [1.07, 11.28, 57.24], [1.07, 13.38, 56.04], [3.08, 11.28, 54.68], [1.06, 13.37, 52.94], [3.08, 11.28, 51.62], [3.08, 13.37, 50.44], [1.06, 11.28, 50.43], [1.07, 13.37, 49.25], [3.08, 11.28, 47.93], [1.06, 13.37, 46.19], [3.07, 11.28, 44.87], [3.08, 13.37, 43.7], [1.05, 11.28, 43.68], [1.06, 13.37, 42.51], [2.97, 11.25, 41.15], [1.06, 9.19, 59.87], [3.08, 7.1, 58.46], [3.08, 9.19, 57.25], [1.07, 7.1, 57.24], [1.07, 9.19, 56.04], [3.08, 7.1, 54.68], [1.06, 9.19, 52.94], [3.08, 7.1, 51.62], [3.08, 9.19, 50.44], [1.06, 7.1, 50.43], [1.07, 9.19, 49.25], [3.08, 7.1, 47.93], [1.06, 9.19, 46.19], [3.08, 7.09, 44.87], [3.07, 9.18, 43.7], [1.07, 7.09, 43.67], [1.06, 9.18, 42.5], [3.14, 7.06, 41.12], [1.06, 5.01, 59.87], [3.08, 2.91, 58.46], [3.08, 5.01, 57.25], [1.07, 2.91, 57.24], [1.07, 5.01, 56.04], [3.08, 2.91, 54.68], [1.06, 5.01, 52.94], [3.08, 2.91, 51.62], [3.08, 5.01, 50.44], [1.06, 2.91, 50.43], [1.07, 5.01, 49.25], [3.08, 2.91, 47.93], [1.06, 5.01, 46.19], [3.08, 2.91, 44.86], [3.08, 5.0, 43.7], [1.06, 2.91, 43.67], [1.07, 5.0, 42.49], [3.07, 2.91, 41.11]], "largest_force_eV_per_A": 0.059}, "run_times": ["structure search with the learned potential PET-MAD and D3 (186 atoms): 269 s on 16 vCPUs (AMD EPYC).", "r²SCAN+rVV10 potentials and edges of a bulk crystal in our DFT code, 2 runs (6 to 8 atoms): 6 to 7 s each on 16 vCPUs (AMD EPYC).", "HSE06 band edges of a bulk crystal in our DFT code (8 atoms): 10 s on 16 vCPUs (AMD EPYC).", "HSE06 band edges of a bulk crystal in our DFT code (6 atoms): 62 s on 16 vCPUs (AMD EPYC).", "r²SCAN+rVV10 relaxation of a slab in our DFT code, 3 runs (90 to 186 atoms): 156 to 1,316 s each on 16 vCPUs (Intel Xeon).", "r²SCAN+rVV10 single point of a slab in our DFT code (186 atoms): 357 s on 60 vCPUs (Intel Xeon).", "r²SCAN+rVV10 single point of a slab in our DFT code, 2 runs (90 to 96 atoms): 73 to 213 s each on 16 vCPUs (Intel Xeon)."]}